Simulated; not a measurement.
{"formula": "Nb3Mn4B7", "space_group": "Cmcm", "property": "orbital make-up of the electronic states", "method": {"name": "r²SCAN, with Löwdin's projections of the states", "program": "our DFT code", "known_error": "In our tests on 61 crystals, our DFT code and VASP agreed within 0.05 eV on a centre and 1 point on a share nine times in ten, but another choice of orbitals often changes a share by 10 to 60% of itself, and typically moves a centre by 0.1 eV, or by 0.3 for an early metal's d and 0.7 for a metal's p."}, "notes": ["Our DFT code projects the states on free atoms' orbitals, made orthogonal by Löwdin's method, and our own script averages over energy, so counts and shares are approximate.", "A shell's centre is the mean energy of the middle 80% of its filled states, over all its element's atoms, and its marks are the means around their 10% and 90% points. Its count includes its share of the bonds, so a formally empty shell has one too.", "Energies are from the Fermi level, and states are counted down to −12 eV, or −17 for Nb 4d and B 2p. A shell may have gaps between its marks, so its centre is a mean and needn't be a level. Weight in a distant band can pull a mark far out, and the centre too.", "Densities of states are of both spins, and are converged to about 5%, except beside narrow peaks and in dips. Those at the Fermi level are averaged over about 0.1 eV, so beside a steep edge they take in its tail.", "The rest of the states lies in shells that aren't named, such as most elements' outer s, or in no orbital, as between the atoms. Most metals' empty p shells aren't projected on, so their neighbours' counts and shares take in part of that weight.", "The remaining notes are on the crystal's structure and ground state.", "r²SCAN can give a metal moments that are too large, or that the real one lacks, and can choose the wrong order."], "caution": "The crystal's structure or ground state is in some doubt; see the notes after the results.", "values": {"filled_shells": {"Nb 4d": {"electrons_per_atom": 4.1, "centre_eV": -3.51, "lower_mark_eV": -7.9, "upper_mark_eV": -0.8}, "Mn 3d": {"electrons_per_atom": 5.8, "centre_eV": -2.5, "lower_mark_eV": -5.3, "upper_mark_eV": -0.6}, "B 2p": {"electrons_per_atom": 2.6, "centre_eV": -4.87, "lower_mark_eV": -9.1, "upper_mark_eV": -2.1}}, "states_at_the_fermi_level_per_eV_per_atom": 0.37, "mean_states_per_eV_per_atom_in_ranges_from_the_fermi_level": {"−1.5 to 0 eV": 0.52, "−0.3 to 0 eV": 0.42, "0 to 0.3 eV": 0.4, "0 to 1.5 eV": 0.46}, "shares_at_the_fermi_level_percent": {"Mn 3d": 57, "Nb 4d": 27, "B 2p": 12, "the rest": 4}, "states_at_the_fermi_level_per_eV_per_atom_of_its_element": {"Nb 4d": 0.46, "Mn 3d": 0.75, "B 2p": 0.089}}, "structure": {"cell": {"a": 3.178, "b": 18.774, "c": 9.022}, "sites": [["Nb", "4c", 0, 0.1943, 0.25], ["Nb", "8f", 0, 0.0807, 0.5551], ["Mn", "4c", 0, 0.0405, 0.25], ["Mn", "4c", 0, 0.3442, 0.25], ["Mn", "8f", 0, 0.3006, 0.5024], ["B", "4c", 0, 0.4565, 0.25], ["B", "8f", 0, 0.2119, 0.651], ["B", "8f", 0, 0.3925, 0.6486], ["B", "8f", 0, 0.4851, 0.5914]], "relaxed_in": "r²SCAN", "starting_structure": "a guess, made by putting other elements into another crystal's structure, and relaxing or resizing it with learned potentials"}, "ground_state": {"method": "r²SCAN", "program": "our DFT code", "energy_above_hull_meV_per_atom": 72, "magnetic_order": "ferromagnetic", "kind_of_order_is_decided_in_this_method": false}, "notes_on_the_results": {"notes": ["Within 1.5 eV of the Fermi level the density of states, per eV and atom and averaged over about 0.1 eV, is highest (0.64) at −1.45 eV. Within 1.5 eV of the Fermi level it is lowest (0.37) at the Fermi level.", "The remaining notes are on the crystal's structure and ground state.", "The magnetic order is undecided, since the lowest states are too close to rank with confidence."]}, "run_times": {"this_property": ["Our DFT code, r²SCAN single point with density of states (28 atoms, 484 k-points, 3,528-point k-mesh for the density of states, spin-polarised): 10 min on 16 vCPUs (Intel Xeon)."]}}